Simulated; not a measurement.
{"formula": "Sr8Sb5At", "space_group": "I-4", "property": "Bader charges", "method": {"name": "r²SCAN+rVV10, with Bader's analysis of the density", "program": "our DFT code", "known_error": "In our tests on over 100 crystals, our DFT code's and VASP's mean charges of an element differed by 0.01 e in the median, and by about 0.3 e at most, in perchlorates, where our DFT code's match a calculation with all the electrons."}, "notes": ["A Bader charge is not an oxidation state: in a salt it's usually smaller, and in an alloy it also counts how the atoms share the space.", "Our own script averages the atoms' charges, and gives any maximum of the density on a bond between two like atoms of a non-metal or metalloid to those atoms.", "The values leave out spin–orbit coupling.", "The remaining notes are on the crystal's structure and ground state.", "Nearly all the compounds of At from which the hull is built are copies of like elements' compounds, so a missing competing phase is likelier than usual.", "Spin–orbit coupling, left out unless a result names it, is strong in At. In our r²SCAN tests it raised four astatides' formation energies by 0.2 eV per At atom, lowered KAtF₄'s by as much, and narrowed the astatides' gaps by up to 0.9 eV.", "The gap in r²SCAN+rVV10 is typically 20 to 30% too narrow, by our tests.", "With spin–orbit coupling a gap in r²SCAN+rVV10 is usually too narrow, so it needn't be nearer the real one than the gap without."], "values": {"mean_charges_e": {"Sr": 1.38, "Sb": -2.03, "At": -0.9}, "mean_basin_volumes_Å3": {"Sr": 21.7, "Sb": 55.2, "At": 52.6}}, "structure": {"cell": {"a": 10.033, "c": 9.988}, "sites": [["Sr", "8g", 0.0739, 0.3137, 0.9325], ["Sr", "8g", 0.0764, 0.1634, 0.303], ["Sb", "2a", 0, 0, 0], ["Sb", "8g", 0.1327, 0.2488, 0.6181], ["At", "2c", 0, 0.5, 0.25]], "relaxed_in": "r²SCAN+rVV10", "starting_structure": "a guess, made by putting other elements into another crystal's structure, with its cell estimated from like compounds, by learned potentials and a fit to DFT's volumes"}, "ground_state": {"method": "r²SCAN+rVV10", "program": "our DFT code", "energy_above_hull_meV_per_atom": 0, "magnetic_order": "none"}, "run_times": {"this_property": ["Our DFT code, r²SCAN+rVV10 single point with Bader charges (14 atoms, 72 k-points): 83 s on 4 vCPUs (Intel Xeon)."]}}